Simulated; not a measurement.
{"series": "Adsorption of CHF3 on the Cl-ended (100) faces of Si and Ge", "what_changes": "the share of Ge", "about": "These values are gathered from the members' own records, and the series may have further members that aren't given here. A pair of members is compared in the methods that have both. The methods disagree on it if two put it in opposite orders, each by more than any stated margin, and it's otherwise too close to tell if one is within that margin. Signs are counted likewise. A percentage is null where the mean size is within the margin. Agreement between methods doesn't show that they're right.", "quantities": [{"quantity": "adsorption energy, in eV", "methods_and_checks": ["Plane-wave PAW DFT, with one adsorbate in a periodic slab's cell. A learned potential proposed the poses, r²SCAN+rVV10 relaxed the best, and the other functionals took its lowest structure, which they relaxed again on metals and left as it was elsewhere, so another form may be lower in them. Each value is for the lowest structure found in which the adsorbate stays whole, counted from the clean slab and the free adsorbate, and is negative for binding. A member that reacted in every start, or in effect in its lowest structure, is missing. Reactions weren't searched for and no barrier was calculated, so a member with no remark on a lower product may be only metastable too. Members can also differ in their cell, as each one's coverage shows, and unlike surfaces in their slab's thickness and in how fully they're ended."], "members": [{"member": "Si(100)-(2×1), with one Cl on each dimer atom", "note": "0.8 per nm²; no bond to the surface; its class is unchecked against measurements", "r²SCAN+rVV10": -0.2, "rev-vdW-DF2": -0.14, "RPBE-D3": -0.13, "HSE06-D3": -0.15, "ωB97M-V": -0.19}, {"member": "Si₀.₅Ge₀.₅(100)-(2×1), with one Cl on each dimer atom", "note": "0.8 per nm²; no bond to the surface; its class is unchecked against measurements", "r²SCAN+rVV10": -0.2, "rev-vdW-DF2": -0.15, "RPBE-D3": -0.13, "HSE06-D3": -0.15, "ωB97M-V": -0.19}, {"member": "Ge(100)-(2×1), with one Cl on each dimer atom", "note": "0.8 per nm²; no bond to the surface; its class is unchecked against measurements", "r²SCAN+rVV10": -0.2, "rev-vdW-DF2": -0.14, "RPBE-D3": -0.13, "HSE06-D3": -0.15, "ωB97M-V": -0.19}], "agreement": {"margin": 0.05, "all methods": {"on_each_member's_sign": {"agree": 3, "disagree": 0}, "on_each_pair's_order": {"agree": 0, "disagree": 0, "too_close_to_tell": 3}}, "rev-vdW-DF2 against r²SCAN+rVV10": {"on_each_member's_sign": {"agree": 3, "disagree": 0}, "on_each_pair's_order": {"agree": 0, "disagree": 0, "too_close_to_tell": 3}, "mean_difference": 0.0567, "mean_absolute_difference_as_percent_of_the_mean_size": 28.3, "mean_absolute_difference_in_changes_between_members_as_percent_of_their_mean_size": null}, "RPBE-D3 against r²SCAN+rVV10": {"on_each_member's_sign": {"agree": 3, "disagree": 0}, "on_each_pair's_order": {"agree": 0, "disagree": 0, "too_close_to_tell": 3}, "mean_difference": 0.07, "mean_absolute_difference_as_percent_of_the_mean_size": 35.0, "mean_absolute_difference_in_changes_between_members_as_percent_of_their_mean_size": null}, "HSE06-D3 against r²SCAN+rVV10": {"on_each_member's_sign": {"agree": 3, "disagree": 0}, "on_each_pair's_order": {"agree": 0, "disagree": 0, "too_close_to_tell": 3}, "mean_difference": 0.05, "mean_absolute_difference_as_percent_of_the_mean_size": 25.0, "mean_absolute_difference_in_changes_between_members_as_percent_of_their_mean_size": null}, "ωB97M-V against r²SCAN+rVV10": {"on_each_member's_sign": {"agree": 3, "disagree": 0}, "on_each_pair's_order": {"agree": 0, "disagree": 0, "too_close_to_tell": 3}, "mean_difference": 0.01, "mean_absolute_difference_as_percent_of_the_mean_size": 5.0, "mean_absolute_difference_in_changes_between_members_as_percent_of_their_mean_size": null}}}]}